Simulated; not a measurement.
{"formula": "SrAgAu", "space_group": "Pnma", "property": "orbital make-up of the electronic states", "method": {"name": "r²SCAN, with Löwdin's projections of the states", "program": "our DFT code", "known_error": "In our tests on 61 crystals, our DFT code and VASP agreed within 0.05 eV on a centre and 1 point on a share nine times in ten, but another choice of orbitals often changes a share by 10 to 60% of itself, and typically moves a centre by 0.1 eV, or by 0.3 for an early metal's d and 0.7 for a metal's p."}, "notes": ["Our DFT code projects the states on free atoms' orbitals, made orthogonal by Löwdin's method, and our own script averages over energy, so counts and shares are approximate.", "A shell's centre is the mean energy of the middle 80% of its filled states, over all its element's atoms, and its marks are the means around their 10% and 90% points. Its count includes its share of the bonds, so a formally empty shell has one too.", "Energies are from the Fermi level, and states are counted down to −12 eV. A shell may have gaps between its marks, so its centre is a mean and needn't be a level. Weight in a distant band can pull a mark far out, and the centre too.", "Densities of states are of both spins, and are converged to about 5%, except beside narrow peaks and in dips. Those at the Fermi level are averaged over about 0.1 eV, so beside a steep edge they take in its tail.", "The empty d shell of Sr is projected on for the shares, and not for the counts.", "The d shell of Sr is wide enough to take in part of the neighbours' states, so its weight at the Fermi level can be too high.", "These states are calculated without spin–orbit coupling, which would split Au 5d."], "caution": "Some of these results are doubtful; see the notes after them.", "structure": {"cell": {"a": 7.578, "b": 4.76, "c": 8.28}, "sites": [["Sr", "4c", 0.0062, 0.25, 0.2054], ["Ag", "4c", 0.1823, 0.25, 0.5811], ["Au", "4c", 0.2854, 0.25, 0.9065]], "relaxed_in": "r²SCAN", "starting_structure": "a guess, made by putting other elements into another crystal's structure, and relaxing or resizing it with learned potentials"}, "values": {"filled_shells": {"Ag 4d": {"electrons_per_atom": 9.9, "centre_eV": -4.89, "lower_mark_eV": -5.8, "upper_mark_eV": -3.6}, "Au 5d": {"electrons_per_atom": 9.8, "centre_eV": -4.55, "lower_mark_eV": -5.6, "upper_mark_eV": -3.5}}, "states_at_the_fermi_level_per_eV_per_atom": 0.3, "mean_states_per_eV_per_atom_in_ranges_from_the_fermi_level": {"−1.5 to 0 eV": 0.28, "−0.3 to 0 eV": 0.28, "0 to 0.3 eV": 0.34, "0 to 1.5 eV": 0.56}, "shares_at_the_fermi_level_percent": {"Sr 4d": 39, "Au 5d": 4, "Ag 4d": 3, "the rest": 54}, "states_at_the_fermi_level_per_eV_per_atom_of_its_element": {"Sr 4d": 0.35, "Ag 4d": 0.025, "Au 5d": 0.037}}, "ground_state": {"method": "r²SCAN", "program": "our DFT code", "energy_above_hull_meV_per_atom": 0, "magnetic_order": "none"}, "notes_on_the_results": {"notes": ["Within 1.5 eV of the Fermi level the density of states, per eV and atom and averaged over about 0.1 eV, is highest (0.72) at +1.20 eV. Within 1.5 eV of the Fermi level it is lowest (0.22) at −0.40 eV.", "The rest of the states lies in shells that aren't named, such as most elements' outer s, or in no orbital, as between the atoms. At the Fermi level it is so large that the named shells are a poor description. Most metals' empty p shells aren't projected on, so their neighbours' counts and shares take in part of that weight.", "The remaining notes are on the crystal's structure and ground state.", "Learned potentials relaxed some other structures of this formula and put them higher, and DFT didn't calculate them, so one may still be lower."]}, "run_times": {"this_property": ["Our DFT code, r²SCAN single point with density of states, 2 runs (12 atoms, 200 k-points, 1,008-point k-mesh for the density of states): 43 to 53 s each on 16 vCPUs.", "Of these, the runs added for the analysis of the shells (methods run: r²SCAN) used 11 vCPU-minutes.", "Of these, the runs added for the analysis of the Fermi level (methods run: r²SCAN) used 14 vCPU-minutes.", "A calculation may also rest on runs that weren't added for it."]}}